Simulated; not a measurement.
{"material": "C2/c Nb₂O₅(100) on R-3c LaAlO₃(0001)", "family": "junctions of semiconductors and insulators", "design": {"substrate": "LaAlO3", "film": "Nb2O5", "fit": 1}, "method": "One abrupt interface between two stoichiometric slabs in vacuum, at 0 K, with the film strained to the substrate. Indices are on the axes of each space group's standard setting. Each crystal was relaxed beforehand in r²SCAN+rVV10 in VASP. The learned potential PET-MAD ranked its faces and endings, and with D3 chose the arrangement, and but for magnetic metals and some other magnets set the film's thinning and inner displacements and each slab's far face, which DFT holds as they are. r²SCAN+rVV10 in our DFT code (PAW, 480 eV, dipole correction) relaxed up to 6 Å on each side of the interface, and the same atoms of each slab alone, for up to three pairs of endings. The values are those of the pair with the highest work of separation less the cost of its two cuts, which is the potential's less what the bare slabs gain in DFT. Band edges are those of the unstrained bulk crystals in HSE06, plus any spin–orbit shift from r²SCAN in VASP, lined up by the atoms' potentials in each slab's middle, and followed to the interface along any field there.", "check_against_measurements": {"summary": "The valence offsets were compared with published measurements on 103 pairs, whatever face was measured, and the conduction offsets on 40, many of them derived from measured gaps. They were 0.91 and 0.93 eV off (root mean square). Half of the valence offsets were within 0.38 eV, but 19 missed by over 1 eV, and the worst by 3.9 eV. Sorted afterwards, those with a face that is said to be made neutral by a partly filled plane, or with a warning of a field, did no better than predicting no change, and those with a gap of over 6 eV were about 1.2 eV off. The work and the dipole are unchecked. About a fifth of the library was added after this comparison: most of its magnets, ordered alloys and semimetals, every crystal of over 24 atoms, and those with Pr, Nd or a noble gas.", "properties": {"valence offset": {"bar": "missed, with a mean error in a change of 0.92 eV, against a bar of 0.35 and 1.76 for predicting no change", "least_change_taken_as_resolved": "0.95 eV"}, "conduction offset": {"bar": "missed, with a mean error in a change of 0.70 eV, against a bar of 0.35 and 1.42 for predicting no change", "least_change_taken_as_resolved": "0.95 eV"}}}, "known_limit": "Our DFT code often warns that a k-mesh, which is shifted off Γ, lacks the crystal's symmetry. For 107 bulk crystals with that warning, the HSE06 gaps were within 0.1 eV of VASP's. Its effect on the slabs is untested.", "warnings": ["Nothing tests how far the two crystals would react in time, or whether this interface could be grown. Other faces, endings or oxygen contents can give very different values."], "caution": "Some of these results are doubtful; see the notes after them.", "substrate": {"formula": "LaAlO3", "space_group": "R-3c", "lattice_lengths_A": [5.35, 5.35, 13.066], "face": "(0001)", "cells_in_the_ending": 2, "outer_planes_before_relaxing": "LaO₃, Al₂ at 1.1 Å, La₂O₆ at 2.2 Å", "on_the_relaxed_bare_face": "each element's outermost atom lies at a depth of 0.0 Å for O, 0.2 Å for La and 1.4 Å for Al", "hse06_gap_eV": 5.24, "r2scan_rvv10_gap_without_spin_orbit_coupling_eV": 4.34, "spin_orbit_coupling_included": true, "bare_ionisation_energy_eV": 7.07, "bare_electron_affinity_eV": 1.82}, "film": {"formula": "Nb2O5", "space_group": "C2/c", "lattice_lengths_A": [12.77, 4.868, 5.545], "face": "(100)", "cells_in_the_ending": 1, "outer_planes_before_relaxing": "O₂, Nb₂ at 0.8 Å, O₂ at 1.2 Å, O₂ at 2.5 Å", "on_the_relaxed_bare_face": "each element's outermost atom lies at a depth of 0.0 Å for O and 0.9 Å for Nb", "note": "The lattice lengths are the unstrained crystal's, and the bare levels the strained film's.", "hse06_gap_eV": 4.11, "r2scan_rvv10_gap_without_spin_orbit_coupling_eV": 3.09, "spin_orbit_coupling_included": true, "bare_ionisation_energy_eV": 8.92, "bare_electron_affinity_eV": 4.82}, "fit": "2 cells of Nb₂O₅(100) on 2 of LaAlO₃(0001), with [001] along [2-1-10], in 49.6 Å² and 174 atoms; the film is strained by −3.5% and −4.8% in the plane and +3.5% along its normal", "values": {"valence_offset_eV": 0.76, "conduction_offset_eV": -0.37, "work_of_separation_J_per_m2": 1.45, "shortest_distance_across_A": 2.09, "interface_dipole_eV": 2.62, "alignment": "straddling (type I), with the lower conduction edge in Nb₂O₅ and the higher valence edge in Nb₂O₅"}, "standard_errors": {}, "definitions": {"valence_offset_eV": "The film's valence edge less the substrate's.", "conduction_offset_eV": "The film's conduction edge less the substrate's.", "work_of_separation_J_per_m2": "The energy to part the interface into two relaxed slabs, with the film still strained.", "shortest_distance_across_A": "The shortest distance between an atom of the substrate and one of the film.", "interface_dipole_eV": "How far joining raises the film's levels against the substrate's, from where a common vacuum level puts them."}, "search": ["the learned potential PET-MAD, with D3's dispersion, relaxed 32 placings, and has a work of separation of 1.48 J/m² for this one", "LaAlO₃(0001) is made neutral by a partly filled outer plane, and ends, before relaxing and in 2 cells of its face, in LaO₃, Al₂ at 1.1 Å, La₂O₆ at 2.2 Å", "Nb₂O₅ ends, before relaxing and in one cell of its face, in O₂, Nb₂ at 0.8 Å, O₂ at 1.2 Å, O₂ at 2.5 Å"], "other_endings": [], "bonding": "shortest distance across 2.09 Å (Nb–O, the film's atom first); contacts within 1.17 times their covalent radii and 0.7 Å of both atoms' shortest: Nb–O 6.1 per nm² at 2.09–2.31 Å, O–La 8.1 per nm² at 2.37–3.12 Å", "structure": {"cell_A": [[-2.675, 4.633, 0.0], [-8.024, -4.633, 0.0], [0.0, 0.0, 53.76]], "symbols": "La O O O Al Al La O O O La O O O Al Al La O O O La O O O Al Al La O O O La O O O Al Al La O O O La O O O Al Al La O O O La O O O Al Al La O O O La O O O Al Al La O O O La O O O Al Al La O O O La O O O Al Al O O La O O O Nb Nb O O O O O O Nb Nb O O O O Nb Nb O O O O O O Nb Nb O O O O Nb Nb O O O O O O Nb Nb O O O O Nb Nb O O O O O O Nb Nb O O O O Nb Nb O O O O O O Nb Nb O O O O Nb Nb O O O O O O Nb Nb O O", "substrate_atoms": 90, "positions_from_the_learned_potential_A": [[-5.33, -2.93, 7.53], [-9.3, -0.27, 7.83], [-6.59, -0.94, 7.69], [-5.95, 2.6, 7.27], [-5.38, 3.04, 8.81], [-8.06, -1.29, 8.71], [-10.66, -0.0, 9.68], [-4.15, -2.18, 9.73], [-6.78, -2.53, 9.67], [-7.77, -0.01, 9.94], [-5.39, -0.01, 9.77], [-9.33, -2.22, 9.69], [-4.11, 2.17, 9.66], [-2.52, -0.04, 9.6], [-5.38, -3.07, 10.85], [-2.65, 1.53, 10.66], [-2.63, -1.51, 11.94], [-9.31, 0.68, 11.93], [-6.61, 1.01, 11.96], [-5.56, -1.49, 11.85], [-8.07, -1.58, 11.9], [-3.94, 0.64, 11.84], [-1.3, 0.87, 11.88], [-2.8, 3.09, 11.84], [-8.02, -4.63, 12.96], [-5.36, 0.02, 12.97], [-5.35, -3.09, 14.06], [-1.41, -0.64, 14.06], [-4.09, -0.9, 14.06], [-5.2, 1.54, 14.06], [-2.67, 1.54, 14.06], [-6.76, -0.64, 14.06], [-9.44, -0.9, 14.06], [-7.87, -3.09, 14.06], [-2.67, -1.54, 15.15], [-8.02, -1.54, 15.15], [-2.67, 4.63, 16.24], [-6.61, 2.19, 16.24], [-3.94, 2.45, 16.24], [-2.83, -0.0, 16.24], [-5.35, -0.0, 16.24], [-1.26, 2.19, 16.24], [-6.61, -2.19, 16.24], [-8.17, -0.0, 16.24], [-5.35, -3.09, 17.33], [-2.67, 1.54, 17.33], [-2.67, -1.54, 18.42], [-6.76, -3.73, 18.42], [-1.41, 0.64, 18.42], [-2.52, 3.09, 18.42], [-8.02, -1.54, 18.42], [-4.09, 0.9, 18.42], [-6.76, 0.64, 18.42], [-5.2, -1.54, 18.42], [-0.0, -0.0, 19.51], [-5.35, -0.0, 19.51], [-5.35, -3.09, 20.6], [-3.94, 3.73, 20.6], [-9.29, -0.64, 20.6], [-8.17, -3.09, 20.6], [-2.67, 1.54, 20.6], [-6.61, -0.9, 20.6], [-3.94, -0.64, 20.6], [-5.5, 1.54, 20.6], [-5.34, 3.08, 21.69], [-8.04, -1.54, 21.7], [-7.98, -4.6, 22.77], [-4.1, -2.16, 22.8], [-6.74, -2.4, 22.8], [-7.91, 0.02, 22.77], [-5.4, -0.03, 22.7], [-1.42, 2.43, 22.72], [-4.11, 2.1, 22.74], [-2.48, -0.05, 22.8], [-5.37, -3.1, 23.97], [-2.64, 1.53, 23.81], [-5.32, 3.1, 24.88], [-9.35, 0.63, 24.95], [-6.58, 0.88, 24.88], [-5.48, -1.55, 25.09], [-8.0, -1.57, 25.07], [-3.9, 0.58, 24.94], [-1.19, 0.98, 24.93], [-2.91, 3.08, 24.78], [-2.59, 4.45, 25.96], [-5.39, 0.04, 25.82], [-1.32, -0.51, 27.0], [-5.17, 0.79, 27.32], [-2.79, 1.49, 27.06], [-9.4, -1.25, 26.89], [-6.95, -2.92, 46.49], [-3.85, 1.97, 46.49], [-9.54, 0.05, 45.58], [-2.46, 1.05, 45.58], [-1.58, 2.72, 45.51], [-0.72, 0.13, 45.51], [-3.05, 0.9, 43.8], [-9.11, 0.49, 43.8], [-2.64, 3.36, 42.44], [-8.76, -3.27, 42.44], [-2.66, 1.59, 42.05], [-7.21, -4.13, 42.05], [-2.39, -0.31, 41.16], [-8.38, -0.68, 41.16], [-1.88, 1.95, 40.07], [-10.6, 0.0, 40.08], [-1.62, 0.07, 39.18], [-9.09, -1.16, 39.18], [-4.29, 2.92, 38.81], [-7.56, -2.06, 38.8], [-9.85, -1.17, 37.43], [-1.25, 0.72, 37.43], [-6.8, -3.36, 36.05], [-3.54, 1.61, 36.05], [-9.48, -0.52, 35.68], [-2.0, 0.72, 35.67], [-9.21, -2.4, 34.78], [-3.17, 4.18, 34.78], [-8.71, -0.15, 33.7], [-2.71, 0.24, 33.71], [-8.39, -1.97, 32.69], [-3.85, 3.7, 32.86], [-8.45, -3.75, 32.48], [-2.3, 2.86, 32.38], [-1.91, -0.73, 31.11], [-8.09, -1.49, 30.81], [-1.36, 1.54, 28.97], [-10.14, -0.24, 29.36], [-1.48, -0.47, 29.31], [-8.63, -1.35, 28.98], [-3.89, 2.36, 28.95], [-7.07, -2.32, 28.03], [-2.94, -0.6, 46.49], [-7.87, -0.35, 46.49], [-5.53, 2.37, 45.58], [-6.47, -1.26, 45.58], [-5.59, 0.4, 45.51], [-4.73, -2.19, 45.51], [-7.06, -1.42, 43.8], [-5.09, 2.81, 43.8], [-6.65, 1.04, 42.44], [-4.75, -0.96, 42.44], [-6.67, -0.73, 42.05], [-3.19, -1.81, 42.05], [-6.41, -2.63, 41.16], [-4.37, 1.63, 41.16], [-5.89, -0.36, 40.07], [-6.59, 2.32, 40.08], [-5.63, -2.24, 39.18], [-5.08, 1.16, 39.18], [-8.3, 0.6, 38.81], [-3.54, 0.25, 38.8], [-5.84, 1.15, 37.43], [-5.26, -1.6, 37.43], [-2.78, -1.05, 36.05], [-7.55, -0.71, 36.05], [-5.46, 1.8, 35.68], [-6.01, -1.6, 35.67], [-5.2, -0.08, 34.78], [-7.18, 1.86, 34.78], [-4.69, 2.18, 33.69], [-6.72, -2.06, 33.69], [-4.42, 0.26, 32.82], [-7.88, 1.38, 32.84], [-4.41, -1.52, 32.4], [-6.39, 0.41, 32.43], [-6.1, -3.34, 31.14], [-4.17, 0.97, 31.12], [-5.63, -0.97, 29.66], [-6.51, 1.85, 29.68], [-5.79, -2.9, 29.34], [-5.05, 0.75, 29.39], [-7.81, 0.29, 28.3], [-3.23, -0.21, 28.74]], "relaxed_positions_A": [[-5.33, -2.93, 7.53], [-9.3, -0.27, 7.83], [-6.59, -0.94, 7.69], [-5.95, 2.6, 7.27], [-5.38, 3.04, 8.81], [-8.06, -1.29, 8.71], [-10.66, -0.0, 9.68], [-4.15, -2.18, 9.73], [-6.78, -2.53, 9.67], [-7.77, -0.01, 9.94], [-5.39, -0.01, 9.77], [-9.33, -2.22, 9.69], [-4.11, 2.17, 9.66], [-2.52, -0.04, 9.6], [-5.38, -3.07, 10.85], [-2.65, 1.53, 10.66], [-2.63, -1.51, 11.94], [-9.31, 0.68, 11.93], [-6.61, 1.01, 11.96], [-5.56, -1.49, 11.85], [-8.07, -1.58, 11.9], [-3.94, 0.64, 11.84], [-1.3, 0.87, 11.88], [-2.8, 3.09, 11.84], [-8.02, -4.63, 12.96], [-5.36, 0.02, 12.97], [-5.35, -3.09, 14.06], [-1.41, -0.64, 14.06], [-4.09, -0.9, 14.06], [-5.2, 1.54, 14.06], [-2.67, 1.54, 14.06], [-6.76, -0.64, 14.06], [-9.44, -0.9, 14.06], [-7.87, -3.09, 14.06], [-2.67, -1.54, 15.15], [-8.02, -1.54, 15.15], [-2.67, 4.63, 16.24], [-6.61, 2.19, 16.24], [-3.94, 2.45, 16.24], [-2.83, 0.0, 16.24], [-5.35, 0.0, 16.24], [-1.26, 2.19, 16.24], [-6.61, -2.19, 16.24], [-8.17, 0.0, 16.24], [-5.35, -3.09, 17.33], [-2.67, 1.54, 17.33], [-2.67, -1.54, 18.42], [-6.76, -3.73, 18.42], [-1.41, 0.64, 18.42], [-2.52, 3.09, 18.42], [-8.02, -1.54, 18.42], [-4.09, 0.9, 18.42], [-6.76, 0.64, 18.42], [-5.2, -1.54, 18.42], [0.0, 0.0, 19.51], [-5.35, 0.0, 19.51], [-5.35, -3.09, 20.6], [-3.94, 3.73, 20.6], [-9.29, -0.64, 20.6], [-8.17, -3.09, 20.6], [-2.67, 1.54, 20.6], [-6.61, -0.9, 20.6], [-3.94, -0.64, 20.6], [-5.5, 1.54, 20.6], [-5.34, 3.08, 21.69], [-8.04, -1.54, 21.71], [-7.98, -4.6, 22.78], [-4.1, -2.16, 22.81], [-6.75, -2.4, 22.82], [-7.92, 0.02, 22.78], [-5.39, -0.03, 22.71], [-1.43, 2.43, 22.73], [-4.11, 2.09, 22.75], [-2.48, -0.05, 22.82], [-5.37, -3.1, 23.97], [-2.64, 1.53, 23.82], [-5.33, 3.08, 24.9], [-9.34, 0.62, 24.96], [-6.58, 0.87, 24.88], [-5.47, -1.55, 25.11], [-7.98, -1.57, 25.1], [-3.9, 0.58, 24.95], [-1.19, 0.99, 24.95], [-2.93, 3.08, 24.8], [-2.61, 4.46, 25.97], [-5.38, 0.04, 25.83], [-1.34, -0.5, 27.02], [-5.17, 0.82, 27.33], [-2.79, 1.49, 27.07], [-9.43, -1.22, 26.92], [-6.92, -2.94, 46.5], [-3.82, 1.94, 46.5], [-9.51, 0.03, 45.58], [-2.43, 1.03, 45.58], [-1.54, 2.69, 45.52], [-0.69, 0.1, 45.52], [-3.02, 0.88, 43.8], [-9.07, 0.47, 43.8], [-2.61, 3.33, 42.45], [-8.73, -3.3, 42.45], [-2.63, 1.56, 42.06], [-7.17, -4.16, 42.05], [-2.36, -0.33, 41.16], [-8.35, -0.71, 41.17], [-1.85, 1.93, 40.08], [-10.57, -0.02, 40.08], [-1.58, 0.05, 39.19], [-9.06, -1.18, 39.18], [-4.26, 2.89, 38.81], [-7.52, -2.09, 38.81], [-9.81, -1.19, 37.43], [-1.21, 0.69, 37.43], [-6.76, -3.39, 36.06], [-3.51, 1.58, 36.06], [-9.44, -0.54, 35.68], [-1.96, 0.69, 35.68], [-9.18, -2.42, 34.78], [-3.13, 4.15, 34.79], [-8.69, -0.17, 33.7], [-2.69, 0.22, 33.72], [-8.35, -1.98, 32.69], [-3.83, 3.68, 32.86], [-8.43, -3.76, 32.5], [-2.27, 2.85, 32.39], [-1.92, -0.71, 31.13], [-8.07, -1.49, 30.8], [-1.36, 1.55, 28.98], [-10.13, -0.18, 29.4], [-1.49, -0.44, 29.32], [-8.65, -1.32, 28.98], [-3.89, 2.38, 28.97], [-7.08, -2.31, 28.0], [-2.91, -0.62, 46.5], [-7.83, -0.37, 46.5], [-5.5, 2.34, 45.58], [-6.44, -1.29, 45.58], [-5.56, 0.38, 45.52], [-4.7, -2.22, 45.52], [-7.03, -1.44, 43.8], [-5.06, 2.78, 43.8], [-6.62, 1.02, 42.45], [-4.72, -0.98, 42.45], [-6.64, -0.76, 42.06], [-3.16, -1.84, 42.05], [-6.37, -2.65, 41.16], [-4.34, 1.61, 41.17], [-5.86, -0.39, 40.08], [-6.55, 2.3, 40.08], [-5.6, -2.27, 39.19], [-5.05, 1.13, 39.18], [-8.27, 0.58, 38.81], [-3.51, 0.23, 38.81], [-5.8, 1.13, 37.43], [-5.23, -1.62, 37.43], [-2.75, -1.07, 36.06], [-7.52, -0.73, 36.06], [-5.43, 1.77, 35.68], [-5.98, -1.62, 35.68], [-5.17, -0.11, 34.78], [-7.15, 1.84, 34.79], [-4.67, 2.17, 33.7], [-6.7, -2.07, 33.7], [-4.4, 0.25, 32.82], [-7.85, 1.37, 32.84], [-4.37, -1.53, 32.41], [-6.37, 0.38, 32.43], [-6.1, -3.33, 31.18], [-4.17, 1.0, 31.13], [-5.65, -0.96, 29.65], [-6.53, 1.86, 29.7], [-5.83, -2.88, 29.35], [-5.07, 0.78, 29.41], [-7.81, 0.31, 28.32], [-3.25, -0.19, 28.78]], "largest_force_eV_per_A": 0.021}, "notes_on_the_results": {"warnings": ["LaAlO₃'s bare levels, and so the dipole, are those of its partly filled plane, and may be far from a real surface's. So may the line-up, where the crystals hardly bond."]}, "run_times": ["structure search with the learned potential PET-MAD and D3 (174 atoms): 528 s on 16 vCPUs (AMD EPYC).", "r²SCAN+rVV10 potentials and edges of a bulk crystal in our DFT code, 2 runs (10 to 14 atoms): 8 to 9 s each on 16 vCPUs (Intel Xeon).", "HSE06 band edges of a bulk crystal in our DFT code, 2 runs (10 to 14 atoms): 6 to 19 s each on 16 vCPUs (AMD EPYC, Intel Xeon).", "r²SCAN+rVV10 relaxation of a slab in our DFT code, 3 runs (84 to 174 atoms): 80 to 453 s each on 16 vCPUs (AMD EPYC, Intel Xeon).", "r²SCAN+rVV10 single point of a slab in our DFT code, 3 runs (84 to 174 atoms): 24 to 201 s each on 16 vCPUs (AMD EPYC, Intel Xeon)."]}